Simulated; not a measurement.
{"formula": "Fr4HgP2", "space_group": "R-3m", "property": "Bader charges", "method": {"name": "r²SCAN+rVV10, with Bader's analysis of the density", "program": "our DFT code", "known_error": "In our tests on over 100 crystals, our DFT code's and VASP's mean charges of an element differed by 0.01 e in the median, and by about 0.3 e at most, in perchlorates, where our DFT code's match a calculation with all the electrons."}, "notes": ["A Bader charge is not an oxidation state: in a salt it's usually smaller, and in an alloy it also counts how the atoms share the space.", "Our own script averages the atoms' charges, and gives any maximum of the density on a bond between two like atoms of a non-metal or metalloid to those atoms.", "The values leave out spin–orbit coupling.", "The remaining notes are on the crystal's structure and ground state.", "Nearly all the compounds of Fr from which the hull is built are copies of like elements' compounds, so a missing competing phase is likelier than usual.", "Without spin–orbit coupling, a narrow gap in r²SCAN+rVV10 of a compound of Sb, Te, Hg or Tl can be too wide as well as too narrow."], "values": {"mean_charges_e": {"Fr": 0.7, "Hg": -0.3, "P": -1.24}, "mean_basin_volumes_Å3": {"Fr": 47.0, "Hg": 34.7, "P": 43.2}}, "structure": {"cell": {"a": 6.241, "c": 28.419}, "sites": [["Fr", "6c", 0, 0, 0.2084], ["Fr", "6c", 0, 0, 0.3797], ["Hg", "3a", 0, 0, 0], ["P", "6c", 0, 0, 0.0842]], "relaxed_in": "r²SCAN+rVV10", "starting_structure": "a guess, made by putting other elements into another crystal's structure, with its cell estimated from like compounds, by learned potentials and a fit to DFT's volumes"}, "ground_state": {"method": "r²SCAN+rVV10", "program": "our DFT code", "energy_above_hull_meV_per_atom": 0, "magnetic_order": "none"}, "notes_on_the_results": {"notes": ["The basins leave out 3% of the cell, where the density is under 0.001 electrons per bohr³."]}, "run_times": {"this_property": ["Our DFT code, r²SCAN+rVV10 single point with Bader charges (7 atoms, 196 k-points): 42 s on 4 vCPUs (Intel Xeon)."]}}